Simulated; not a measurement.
{"material": "C2/c LaNbO₄(010) on R-3m NaInSe₂(01-12)", "family": "junctions of semiconductors and insulators", "design": {"substrate": "NaInSe2", "film": "LaNbO4", "fit": 1}, "method": "One abrupt interface between two stoichiometric slabs in vacuum, at 0 K, with the film strained to the substrate. Indices are on the axes of each space group's standard setting. Each crystal was relaxed beforehand in r²SCAN+rVV10 in VASP. The learned potential PET-MAD ranked its faces and endings, and with D3 chose the arrangement, and but for magnetic metals and some other magnets set the film's thinning and inner displacements and each slab's far face, which DFT holds as they are. r²SCAN+rVV10 in our DFT code (PAW, 480 eV, dipole correction) relaxed up to 6 Å on each side of the interface, and the same atoms of each slab alone, for up to three pairs of endings. The values are those of the pair with the highest work of separation less the cost of its two cuts, which is the potential's less what the bare slabs gain in DFT. Band edges are those of the unstrained bulk crystals in HSE06, plus any spin–orbit shift from r²SCAN in VASP, lined up by the atoms' potentials in each slab's middle, and followed to the interface along any field there.", "check_against_measurements": {"summary": "The valence offsets were compared with published measurements on 103 pairs, whatever face was measured, and the conduction offsets on 40, many of them derived from measured gaps. They were 0.91 and 0.93 eV off (root mean square). Half of the valence offsets were within 0.38 eV, but 19 missed by over 1 eV, and the worst by 3.9 eV. Sorted afterwards, those with a face that is said to be made neutral by a partly filled plane, or with a warning of a field, did no better than predicting no change, and those with a gap of over 6 eV were about 1.2 eV off. The work and the dipole are unchecked. About a fifth of the library was added after this comparison: most of its magnets, ordered alloys and semimetals, every crystal of over 24 atoms, and those with Pr, Nd or a noble gas.", "properties": {"valence offset": {"bar": "missed, with a mean error in a change of 0.92 eV, against a bar of 0.35 and 1.76 for predicting no change", "least_change_taken_as_resolved": "0.95 eV"}, "conduction offset": {"bar": "missed, with a mean error in a change of 0.70 eV, against a bar of 0.35 and 1.42 for predicting no change", "least_change_taken_as_resolved": "0.95 eV"}}}, "known_limit": "Our DFT code often warns that a k-mesh, which is shifted off Γ, lacks the crystal's symmetry. For 107 bulk crystals with that warning, the HSE06 gaps were within 0.1 eV of VASP's. Its effect on the slabs is untested.", "warnings": ["Nothing tests how far the two crystals would react in time, or whether this interface could be grown. Other faces, endings or oxygen contents can give very different values."], "caution": "Some of these results are doubtful; see the notes after them.", "substrate": {"formula": "NaInSe2", "space_group": "R-3m", "lattice_lengths_A": [3.979, 3.979, 20.692], "face": "(01-12)", "cells_in_the_ending": 1, "outer_planes_before_relaxing": "Se, NaIn at 1.6 Å (the cut goes through a plane of Se₂, and leaves it partly filled, with Se)", "on_the_relaxed_bare_face": "each element's outermost atom lies at a depth of 0.0 Å for Se, 1.6 Å for In and 1.6 Å for Na", "hse06_gap_eV": 1.78, "r2scan_rvv10_gap_without_spin_orbit_coupling_eV": 1.46, "spin_orbit_coupling_included": true, "bare_ionisation_energy_eV": 6.56, "bare_electron_affinity_eV": 4.78}, "film": {"formula": "LaNbO4", "space_group": "C2/c", "lattice_lengths_A": [7.321, 11.467, 5.193], "face": "(010)", "cells_in_the_ending": 1, "outer_planes_before_relaxing": "O₂, La at 0.9 Å, Nb at 1.2 Å, O₂ at 2.0 Å", "on_the_relaxed_bare_face": "each element's outermost atom lies at a depth of 0.0 Å for O, 0.9 Å for La and 1.1 Å for Nb", "note": "The lattice lengths are the unstrained crystal's, and the bare levels the strained film's.", "hse06_gap_eV": 5.26, "r2scan_rvv10_gap_without_spin_orbit_coupling_eV": 4.21, "spin_orbit_coupling_included": true, "bare_ionisation_energy_eV": 7.9, "bare_electron_affinity_eV": 2.64}, "fit": "2 cells of LaNbO₄(010) on 2 of NaInSe₂(01-12), with [100] along [01-1-1], in 57.9 Å² and 152 atoms; the film is strained by +3.8% and −3.2% in the plane and +0.4% along its normal", "values": {"valence_offset_eV": -1.11, "conduction_offset_eV": 2.37, "work_of_separation_J_per_m2": 0.31, "shortest_distance_across_A": 3.08, "interface_dipole_eV": 0.23, "alignment": "straddling (type I), with the lower conduction edge in NaInSe₂ and the higher valence edge in NaInSe₂"}, "standard_errors": {}, "definitions": {"valence_offset_eV": "The film's valence edge less the substrate's.", "conduction_offset_eV": "The film's conduction edge less the substrate's.", "work_of_separation_J_per_m2": "The energy to part the interface into two relaxed slabs, with the film still strained.", "shortest_distance_across_A": "The shortest distance between an atom of the substrate and one of the film.", "interface_dipole_eV": "How far joining raises the film's levels against the substrate's, from where a common vacuum level puts them."}, "search": ["the learned potential PET-MAD, with D3's dispersion, relaxed 32 placings, and has a work of separation of 0.36 J/m² for this one", "NaInSe₂ ends, before relaxing and in one cell of its face, in Se, NaIn at 1.6 Å (the cut goes through a plane of Se₂, and leaves it partly filled, with Se)", "LaNbO₄ ends, before relaxing and in one cell of its face, in O₂, La at 0.9 Å, Nb at 1.2 Å, O₂ at 2.0 Å"], "other_endings": [], "bonding": "shortest distance across 3.08 Å (O–Se, the film's atom first); contacts within 1.17 times their covalent radii and 0.7 Å of both atoms' shortest: La–Se 3.5 per nm² at 3.35 Å", "structure": {"cell_A": [[0.0, 7.27, 0.0], [-7.959, 0.0, 0.0], [0.0, 0.0, 60.48]], "symbols": "Se Na In Se Se Na In Se Se Na In Se Se Na In Se Se Na In Se Se Na In Se Se Na In Se Se Na In Se Se Na In Se Se Na In Se Se Na In Se Se Na In Se Se Na In Se Se Na In Se O O La Nb O O O O Nb La O O O O La Nb O O O O Nb La O O O O La Nb O O O O Nb La O O O O La Nb O O O O Nb La O O O O La Nb O O O O Nb La O O O O La Nb O O O O Nb La O O O O La Nb O O O O Nb La O O O O La Nb O O O O Nb La O O", "substrate_atoms": 56, "positions_from_the_learned_potential_A": [[-7.93, 5.42, 7.02], [-3.97, 0.6, 8.63], [-1.97, 4.71, 8.59], [-3.98, 3.27, 10.07], [-1.98, 6.66, 10.43], [-1.99, 1.91, 11.87], [-3.98, 5.43, 11.9], [-1.99, 4.36, 13.46], [-0.0, 0.38, 13.58], [-3.98, 2.91, 15.16], [-1.99, 6.55, 15.16], [-3.98, 5.44, 16.73], [-1.99, 1.47, 16.85], [-1.99, 4.0, 18.43], [-3.98, 0.37, 18.43], [-1.99, 6.53, 20.0], [-0.0, 2.56, 20.12], [-3.98, 5.09, 21.7], [-1.99, 1.46, 21.7], [-3.98, 0.35, 23.27], [-1.99, 3.65, 23.39], [-1.99, 6.14, 24.96], [-3.97, 2.56, 24.94], [-1.99, 1.39, 26.49], [-0.02, 4.79, 26.79], [-4.06, 0.11, 28.26], [-1.99, 3.38, 28.29], [-4.07, 2.58, 29.73], [-3.95, 5.42, 7.02], [-7.95, 0.6, 8.63], [-5.95, 4.71, 8.59], [-0.01, 3.27, 10.07], [-5.96, 6.66, 10.43], [-5.97, 1.91, 11.87], [-7.96, 5.43, 11.9], [-5.97, 4.36, 13.46], [-3.98, 0.38, 13.58], [0.0, 2.91, 15.16], [-5.97, 6.55, 15.16], [-7.96, 5.44, 16.73], [-5.97, 1.47, 16.85], [-5.97, 4.0, 18.43], [0.0, 0.37, 18.43], [-5.97, 6.53, 20.0], [-3.98, 2.56, 20.12], [0.0, 5.09, 21.7], [-5.97, 1.46, 21.7], [-7.96, 0.35, 23.27], [-5.97, 3.65, 23.39], [-5.97, 6.11, 24.95], [-0.01, 2.55, 24.93], [-5.97, 1.37, 26.4], [-3.96, 4.79, 26.78], [-7.89, 0.1, 28.24], [-5.98, 3.4, 28.14], [-7.88, 2.56, 29.72], [-0.03, 6.87, 53.46], [-3.95, 6.1, 53.46], [-3.98, 1.03, 52.57], [-3.98, 4.67, 52.34], [-6.18, 0.95, 51.55], [-5.76, 4.75, 51.55], [-3.75, 6.67, 50.73], [-4.22, 2.67, 50.74], [-5.97, 2.86, 49.96], [-5.97, 6.49, 49.68], [-1.64, 0.62, 48.8], [-6.32, 1.45, 48.8], [-4.33, 6.9, 47.79], [-3.62, 2.44, 47.78], [-3.98, 4.67, 46.89], [-3.98, 1.04, 46.63], [-2.27, 0.85, 45.8], [-5.69, 1.23, 45.8], [-7.68, 6.68, 45.03], [-4.26, 6.3, 45.04], [-5.97, 6.49, 44.2], [-5.97, 2.86, 43.94], [-5.61, 0.63, 43.05], [-6.32, 5.09, 43.05], [-0.35, 6.9, 42.03], [-3.62, 6.08, 42.03], [-3.98, 1.04, 41.13], [-3.98, 4.67, 40.88], [-6.25, 0.85, 40.04], [-5.69, 4.87, 40.04], [-3.7, 6.68, 39.28], [-4.26, 2.67, 39.28], [-5.97, 2.86, 38.44], [-5.97, 6.49, 38.19], [-1.63, 0.63, 37.29], [-6.32, 1.45, 37.29], [-4.34, 6.9, 36.29], [-3.64, 2.44, 36.3], [-3.99, 4.66, 35.39], [-3.99, 1.04, 35.13], [-2.23, 0.84, 34.4], [-5.73, 1.21, 34.33], [-7.76, 6.56, 33.56], [-4.18, 6.4, 33.55], [-5.97, 6.46, 32.77], [-5.97, 2.84, 32.39], [-5.95, 0.58, 31.62], [-6.0, 5.08, 31.6], [-4.01, 3.24, 53.46], [-7.93, 2.47, 53.46], [-0.01, 4.67, 52.57], [-0.0, 1.03, 52.34], [-2.2, 4.59, 51.55], [-1.78, 1.12, 51.55], [-7.73, 3.03, 50.73], [-0.24, 6.31, 50.74], [-1.99, 6.49, 49.96], [-1.99, 2.86, 49.68], [-5.62, 4.26, 48.8], [-2.34, 5.09, 48.8], [-0.35, 3.27, 47.79], [-7.6, 6.08, 47.78], [-7.96, 1.04, 46.89], [-0.0, 4.67, 46.63], [-6.25, 4.48, 45.8], [-1.71, 4.87, 45.8], [-3.7, 3.05, 45.03], [-0.28, 2.67, 45.04], [-1.99, 2.86, 44.2], [-1.99, 6.49, 43.94], [-1.63, 4.26, 43.05], [-2.34, 1.45, 43.05], [-4.33, 3.27, 42.03], [-7.6, 2.44, 42.03], [-7.96, 4.67, 41.13], [-0.0, 1.04, 40.88], [-2.27, 4.48, 40.04], [-1.71, 1.23, 40.04], [-7.68, 3.05, 39.28], [-0.28, 6.3, 39.28], [-1.99, 6.49, 38.44], [-1.99, 2.86, 38.19], [-5.61, 4.26, 37.29], [-2.34, 5.09, 37.29], [-0.33, 3.28, 36.29], [-7.6, 6.07, 36.28], [-7.95, 1.05, 35.38], [-7.95, 4.67, 35.12], [-6.2, 4.51, 34.32], [-1.76, 4.83, 34.36], [-3.76, 2.93, 33.55], [-0.22, 2.79, 33.55], [-1.99, 2.9, 32.75], [-1.99, 6.51, 32.55], [-1.98, 4.34, 31.64], [-2.01, 1.42, 31.69]], "relaxed_positions_A": [[-7.93, 5.42, 7.02], [-3.97, 0.6, 8.63], [-1.97, 4.71, 8.59], [-3.98, 3.27, 10.07], [-1.98, 6.66, 10.43], [-1.99, 1.91, 11.87], [-3.98, 5.43, 11.9], [-1.99, 4.36, 13.46], [0.0, 0.38, 13.58], [-3.98, 2.91, 15.16], [-1.99, 6.55, 15.16], [-3.98, 5.44, 16.73], [-1.99, 1.47, 16.85], [-1.99, 4.0, 18.43], [-3.98, 0.37, 18.43], [-1.99, 6.53, 20.0], [0.0, 2.56, 20.12], [-3.98, 5.09, 21.7], [-1.99, 1.46, 21.7], [-3.98, 0.35, 23.27], [-1.99, 3.65, 23.39], [-1.99, 6.14, 24.98], [-3.97, 2.56, 24.96], [-1.99, 1.38, 26.48], [-0.03, 4.78, 26.78], [-4.07, 0.08, 28.3], [-1.99, 3.34, 28.33], [-4.06, 2.57, 29.72], [-3.95, 5.42, 7.02], [-7.95, 0.6, 8.63], [-5.95, 4.71, 8.59], [-0.01, 3.27, 10.07], [-5.96, 6.66, 10.43], [-5.97, 1.91, 11.87], [-7.96, 5.43, 11.9], [-5.97, 4.36, 13.46], [-3.98, 0.38, 13.58], [0.0, 2.91, 15.16], [-5.97, 6.55, 15.16], [-7.96, 5.44, 16.73], [-5.97, 1.47, 16.85], [-5.97, 4.0, 18.43], [0.0, 0.37, 18.43], [-5.97, 6.53, 20.0], [-3.98, 2.56, 20.12], [0.0, 5.09, 21.7], [-5.97, 1.46, 21.7], [-7.96, 0.35, 23.27], [-5.97, 3.65, 23.39], [-5.97, 6.1, 24.97], [-0.01, 2.56, 24.95], [-5.97, 1.36, 26.39], [-3.95, 4.78, 26.77], [-7.87, 0.08, 28.29], [-5.97, 3.39, 28.15], [-7.87, 2.55, 29.72], [-0.04, 6.85, 53.5], [-3.96, 6.08, 53.51], [-3.99, 1.02, 52.62], [-3.99, 4.65, 52.39], [-6.19, 0.94, 51.6], [-5.77, 4.73, 51.6], [-3.75, 6.65, 50.78], [-4.22, 2.66, 50.78], [-5.98, 2.84, 50.01], [-5.98, 6.47, 49.73], [-1.64, 0.61, 48.85], [-6.32, 1.44, 48.85], [-4.33, 6.89, 47.83], [-3.63, 2.43, 47.83], [-3.98, 4.66, 46.94], [-3.98, 1.02, 46.68], [-2.27, 0.83, 45.84], [-5.7, 1.21, 45.85], [-7.69, 6.67, 45.08], [-4.26, 6.29, 45.08], [-5.97, 6.48, 44.25], [-5.98, 2.84, 43.99], [-5.62, 0.61, 43.1], [-6.32, 5.07, 43.09], [-0.35, 6.89, 42.08], [-3.63, 6.06, 42.07], [-3.98, 1.02, 41.18], [-3.98, 4.66, 40.92], [-6.25, 0.83, 40.09], [-5.7, 4.85, 40.09], [-3.71, 6.67, 39.32], [-4.26, 2.65, 39.33], [-5.97, 2.84, 38.49], [-5.98, 6.47, 38.23], [-1.64, 0.61, 37.34], [-6.32, 1.44, 37.34], [-4.33, 6.89, 36.32], [-3.66, 2.42, 36.33], [-3.99, 4.65, 35.44], [-3.99, 1.02, 35.16], [-2.22, 0.85, 34.41], [-5.74, 1.18, 34.35], [-7.77, 6.53, 33.57], [-4.18, 6.4, 33.57], [-5.97, 6.45, 32.79], [-5.97, 2.83, 32.47], [-5.96, 0.57, 31.63], [-5.98, 5.06, 31.62], [-4.02, 3.22, 53.5], [-7.94, 2.45, 53.51], [-0.01, 4.65, 52.62], [-0.01, 1.02, 52.39], [-2.21, 4.57, 51.6], [-1.79, 1.1, 51.6], [-7.73, 3.02, 50.78], [-0.24, 6.29, 50.78], [-2.0, 6.48, 50.01], [-2.0, 2.84, 49.73], [-5.62, 4.24, 48.85], [-2.34, 5.07, 48.85], [-0.35, 3.25, 47.83], [-7.61, 6.06, 47.83], [-7.96, 1.02, 46.94], [-0.0, 4.66, 46.68], [-6.25, 4.47, 45.84], [-1.72, 4.85, 45.85], [-3.71, 3.03, 45.08], [-0.28, 2.65, 45.08], [-1.99, 2.84, 44.25], [-2.0, 6.47, 43.99], [-1.64, 4.25, 43.1], [-2.34, 1.44, 43.09], [-4.33, 3.25, 42.08], [-7.61, 2.43, 42.07], [-7.96, 4.66, 41.18], [-0.0, 1.02, 40.92], [-2.27, 4.47, 40.09], [-1.72, 1.21, 40.09], [-7.69, 3.03, 39.32], [-0.28, 6.29, 39.33], [-1.99, 6.48, 38.49], [-2.0, 2.84, 38.23], [-5.62, 4.25, 37.34], [-2.34, 5.07, 37.34], [-0.32, 3.26, 36.32], [-7.62, 6.05, 36.31], [-7.95, 1.03, 35.43], [-7.95, 4.65, 35.14], [-6.2, 4.51, 34.35], [-1.77, 4.8, 34.38], [-3.76, 2.91, 33.57], [-0.21, 2.79, 33.57], [-1.99, 2.88, 32.77], [-1.99, 6.49, 32.6], [-1.98, 4.31, 31.65], [-2.0, 1.4, 31.69]], "largest_force_eV_per_A": 0.074}, "notes_on_the_results": {"warnings": ["NaInSe₂'s bare levels, and so the dipole, are those of its partly filled plane, and may be far from a real surface's. So may the line-up, where the crystals hardly bond."]}, "run_times": ["structure search with the learned potential PET-MAD and D3 (152 atoms): 248 s on 16 vCPUs (AMD EPYC).", "r²SCAN+rVV10 potentials and edges of a bulk crystal in our DFT code, 2 runs (4 to 12 atoms): 7 to 10 s each on 16 vCPUs (AMD EPYC).", "HSE06 band edges of a bulk crystal in our DFT code, 2 runs (4 to 12 atoms): 7 to 18 s each on 16 vCPUs (AMD EPYC, Intel Xeon).", "r²SCAN+rVV10 relaxation of a slab in our DFT code, 3 runs (56 to 152 atoms): 42 to 363 s each on 16 vCPUs (AMD EPYC, Intel Xeon).", "r²SCAN+rVV10 single point of a slab in our DFT code, 3 runs (56 to 152 atoms): 38 to 378 s each on 16 vCPUs (AMD EPYC, Intel Xeon)."]}